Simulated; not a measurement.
{"property": "local vibrational modes of a defect", "host": "α-Al₂O₃", "formula": "Al2O3", "defect": "Ca on a site of Al paired with Si on a site of Al", "symbol": "Ca_Al–Si_Al", "charge": "-2", "space_group_of_the_host": "R-3c", "series": ["Local modes of Si on a site of Al paired with another defect, in α-Al₂O₃", "Local modes of Ca_Al–Si_Al in α-Al₂O₃, by charge", "Local modes of Ca_Al–Si_Al(-2) across hosts"], "method": "Every value is calculated by DFT, and not measured, in the plane-wave PAW program VASP 6.6.1, and is in the meta-GGA r²SCAN unless it's under another method's name. The cell has 80 sites, on the lattice of r²SCAN in our DFT code, with one mean-value k-point, a cutoff of 500 eV and the PAW files Al, Ca_sv_GW, O_GW_new and Si. Its charge has a uniform background, and its forces no correction for that. Each run began with a rough one in PBEsol, from neutral atoms, whose mismatch in charge can set off a BRMIX warning there. The form and spin that it starts from were the lowest at this charge in HSE06, in a search of many sites, shapes and spins in our DFT code, on an earlier build, in which this charge is stable for some Fermi levels. That leaves out states whose carrier spreads into the host's bands. Such a search misses a lower form in about 4% of cases. r²SCAN relaxed that start, and moved the light atom (Si#1) by ±0.02 Å along three axes. The other force constants began as the perfect supercell's in r²SCAN, with guessed springs for new bonds. Those that a local mode needs were then calculated, by further moves along it, until at least 95% of it lay along calculated moves. That analysis is by our own code. To compare methods, the screened hybrid HSE06 and the GGAs PBEsol and RPBE were each set to relax the defect in that cell, and to move it there along the highest of those modes, up to three (only the highest of a degenerate set), allowing for a small change in their shape. All keep that one lattice. Each method's own would change its values. There is no dispersion term, spin–orbit coupling, temperature or zero-point expansion of the lattice.", "lab_check": "For modes of heavier atoms, r²SCAN passed a check against 45 measured lines in semiconductors, with none in an oxide. It found no mode for one. Its harmonic values of the rest were 2.0% off on average and 9% at worst, and its changes between defects in one host were 8% off, with the right sign in 269 of the 270 that were over 3%. HSE06 was about 2% off, and PBEsol and RPBE 3 to 4% too low. Over both H and heavier atoms, 45 isotope shifts were 4.6% off. Most of the measured lines were read in abstracts, reviews and tables, and no mode in a gap of the host's bands was among them.", "known_error": "In 95 defects in oxides, nitrides and other crystals with wide gaps, a cell of about twice this size changed local modes by 0.5% on average and 2.6% at most, but for one that relaxed otherwise. A 2×2×2 k-mesh changed those of about 120 defects by 0.2% on average and 3% at most. Harder PAW files at 950 eV changed 115 defects' modes by 0.5% on average and 7% at most. Moving every atom changed three defects' by at most 0.2%. A mode near a band's edge can count as local in one cell and not in another, and one can be missed if it's weakly localised, above all in a gap, or if it lies mostly on a displaced neighbour. Under 1,000 cm⁻¹ HSE06's values, which come from its forces, are now and then rough. ", "definitions": "A local mode here lies outside the perfect crystal's phonon bands (over 1% above their top, or in a gap and 2.5% clear of them), and has at least 30% of its kinetic energy on the light atoms and their neighbours. The defect's other atoms may have modes of their own, which are given apart, and only where they were calculated and lie over 2% above the bands. The point group is that of the atoms within about 3 Å of the defect, to 0.05 Å. Modes that it makes degenerate are given as one, at their mean, since the cell's shape and its k-points can split them, and can lower the point group too. Wavenumbers are harmonic unless they're called anharmonic, and are for each element's commonest isotope. Whether a mode shows in infrared absorption or Raman scattering isn't calculated. A light atom's force constants and own wavenumbers are with every other atom held, along its three principal axes, and aren't lines of a spectrum. Its quartiles are those of the wavenumbers among which its kinetic energy along that axis is shared once all atoms move. Inside the host's bands these are rough, since they rest mostly on the perfect crystal's force constants, and are no sharp lines. A small v is a vacancy.", "structure_in_r²SCAN": {"shape": "One Ca lies on a 6-fold site of Al, with 6 O at 2.05 to 2.33 Å. One Si lies between the sites, with 3 O at 1.66 to 1.73 Å. A 6-fold site of Al is empty, 3.13 Å from the Ca and 1.31 Å from the Si. Those two atoms are 2.80 Å apart.", "point_group": "C1", "atoms_Å": {"Si#1": "0.000 0.000 0.000", "O#2": "-0.465 1.483 -0.584", "O#3": "1.648 -0.090 -0.436", "O#4": "-0.919 -1.391 -0.476", "Ca#5": "-2.440 1.369 0.155", "O#6": "0.764 1.352 -2.780"}, "largest_force_left_eV/Å": 0.005}, "electrons_in_r²SCAN": {"net_spin_μB": 0, "least_gap_within_one_spin_at_the_k_point_eV": 4.05, "energies_of_other_net_spins_above_it_unrelaxed_eV": {"2 μB": 3.48}}, "top_of_the_host's_phonon_bands_in_r²SCAN": "877 cm⁻¹, from the force constants of a perfect cell of 190 sites. Those lack the long-range field of the longest longitudinal optical waves, which may lie higher, or in a gap. Without that field a gap among the optical bands can also close, and a mode in it then isn't listed.", "local_modes": [{"r²SCAN_wavenumber_cm⁻¹": 940, "degeneracy": 1, "lies": "7% above the host's phonon bands", "motion": "It mainly stretches O#2–Si#1.", "shares_of_its_kinetic_energy": {"O#2": 0.51, "Si#1": 0.18, "O#6": 0.09}, "moves_for_a_longest_of_1": {"Si#1": "0.09 -0.38 0.22", "O#2": "0.05 0.83 -0.56", "O#3": "0.05 0.06 -0.05", "O#4": "-0.03 0.04 -0.04", "Ca#5": "-0.05 -0.02 0.02", "O#6": "-0.25 0.20 0.27"}, "changes_of_bonds_with_those_moves": {"Si#1–O#2": 1.36, "Si#1–O#4": -0.2}, "isotopes_in_r²SCAN": [{"change": "³⁰Si in place of ²⁸Si at Si#1", "wavenumber_cm⁻¹": 935, "shift_cm⁻¹": -5.3}, {"change": "¹⁸O in place of ¹⁶O at O#2", "wavenumber_cm⁻¹": 916, "shift_cm⁻¹": -24.6}], "by_method_cm⁻¹": {"r²SCAN": 940, "HSE06": 941, "PBEsol": 913, "RPBE": 924}, "methods'_range_as_%_of_their_mean": 3.0}], "light_atoms_in_r²SCAN": [{"atom": "Si#1", "neighbours_Å": {"O#2": 1.66, "O#3": 1.708, "O#4": 1.734}, "principal_axes": [{"axis": "0.33 -0.92 0.21", "force_constant_eV/Å²": 37.2, "own_wavenumber_cm⁻¹": 601, "quartiles_cm⁻¹": [330, 480, 800]}, {"axis": "0.92 0.27 -0.28", "force_constant_eV/Å²": 32.8, "own_wavenumber_cm⁻¹": 565, "quartiles_cm⁻¹": [330, 480, 720]}, {"axis": "-0.20 -0.28 -0.94", "force_constant_eV/Å²": 24.5, "own_wavenumber_cm⁻¹": 488, "quartiles_cm⁻¹": [230, 370, 620]}]}], "bonds_by_method_Å": {"mean from Si#1 to O#2 and O#3": {"r²SCAN": 1.684, "HSE06": 1.68, "PBEsol": 1.698, "RPBE": 1.696}}, "host_crystal": {"primitive_cell_Å": ["-4.7596 0.0000 0.0000", "2.3798 -4.1219 0.0000", "-2.3798 1.3740 4.3321"], "supercell_matrices": {"80 sites": [[-2, -2, 0], [-2, 0, 0], [0, 0, -2]]}}, "run_times": ["r²SCAN relaxation, force constants and local modes, in VASP, in the small cell (80 atoms): 1,137 s on 16 vCPUs (Intel Xeon).", "HSE06 relaxation and displacements, in VASP, in the small cell (80 atoms): 1,130 s on 16 vCPUs (AMD EPYC).", "PBEsol relaxation and displacements, in VASP, in the small cell (80 atoms): 139 s on 16 vCPUs (AMD EPYC).", "RPBE relaxation and displacements, in VASP, in the small cell (80 atoms): 314 s on 16 vCPUs (Intel Xeon).", "r²SCAN single point at another spin, in VASP, in the small cell (80 atoms): 79 s on 16 vCPUs (AMD EPYC)."]}